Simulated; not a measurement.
{"material": "Pm-3m AuZn(110) on C2/m Ga₂O₃(100)", "family": "metals on semiconductors and insulators", "design": {"substrate": "Ga2O3", "film": "AuZn", "fit": 1}, "method": "One abrupt interface between two stoichiometric slabs in vacuum, at 0 K, with the film strained to the substrate. Indices are on the axes of each space group's standard setting. Each crystal was relaxed beforehand in r²SCAN+rVV10 in VASP. The learned potential PET-MAD ranked its faces and endings, and with D3 chose the arrangement, and but for magnetic metals and some other magnets set the film's thinning and inner displacements and each slab's far face, which DFT holds as they are. r²SCAN+rVV10 in our DFT code (PAW, 480 eV, dipole correction) relaxed up to 6 Å on each side of the interface, and the same atoms of each slab alone, for up to three pairs of endings. The values are those of the pair with the highest work of separation less the cost of its two cuts, which is the potential's less what the bare slabs gain in DFT. Band edges are those of the unstrained bulk crystals in HSE06, plus any spin–orbit shift from r²SCAN in VASP, lined up by the atoms' potentials in each slab's middle, and followed to the interface along any field there.", "check_against_measurements": {"summary": "The barriers were compared with published measurements on 249 pairs, whatever face was measured and with a pair's two barriers related by its measured gap, and were 0.45 eV off for electrons and 0.53 for holes (root mean square), with the largest misses on wide gaps. Their differences between two substrates under one metal beat predicting none, though for electrons only narrowly without the gaps of over 5 eV, but those between two metals on one substrate didn't: they were 0.44 eV off against 0.38, though 70% of those measured at 0.2 eV or more had the right sign. The works were compared with those of 62 pairs, mostly from liquid drops on ceramics or glass and then raised by 28% (the median by which the solid metals' calculated surface energies exceed their liquids' measured surface tensions), and were 0.76 J/m² too high on average, most of all on nitrides, SiC and diamond, and their differences were worse than predicting none (1.04 against 0.54 J/m²). The dipole is unchecked. Where two metals' barriers were calculated to differ by 0.65 eV or more, the measured difference was typically a third of that, so a ranking of metals is the calculation's, and may not hold in real contacts. The 25 electron barriers that were calculated at 0.6 eV or less, with 1.5 eV or more for holes, were 0.5 eV too low on average. About a fifth of the library was added after this comparison: most of its magnets, ordered alloys and semimetals, every crystal of over 24 atoms, and those with Pr, Nd or a noble gas. Eleven electron barriers with those metals, seven of them Cr's, were then 0.77 eV off, or 0.43 without Cr on BN, which was 2.2 eV too low. Three more were stopped unfinished.", "properties": {"electron barrier": {"bar": "missed, with an error in a change of substrate of 0.63 eV, against a bar of 0.40 and 1.31 for predicting no change", "least_change_taken_as_resolved": "0.65 eV"}, "hole barrier": {"bar": "missed, with an error in a change of substrate of 0.80 eV, against a bar of 0.40 and 1.71 for predicting no change", "least_change_taken_as_resolved": "0.8 eV"}}, "failed": {"a barrier's change between two metals on one substrate": "an error of 0.44 eV, against a bar of 0.40 and 0.38 for predicting no change", "work of separation": "an error in a change of 1.04 J/m², against a bar of 0.45 and 0.54 for predicting no change"}}, "warnings": ["Nothing tests how far the two crystals would react in time, or whether this interface could be grown. Other faces, endings or oxygen contents can give very different values."], "caution": "Some of these results are doubtful; see the notes after them.", "substrate": {"formula": "Ga2O3", "space_group": "C2/m", "lattice_lengths_A": [12.235, 3.04, 5.807], "face": "(100)", "cells_in_the_ending": 1, "outer_planes_before_relaxing": "GaO₂, Ga at 1.0 Å, O₂ at 2.1 Å", "on_the_relaxed_bare_face": "each element's outermost atom lies at a depth of 0.0 Å for O and 0.3 Å for Ga", "hse06_gap_eV": 4.17, "r2scan_rvv10_gap_without_spin_orbit_coupling_eV": 2.97, "spin_orbit_coupling_included": true, "bare_ionisation_energy_eV": 8.14, "bare_electron_affinity_eV": 3.97}, "film": {"formula": "AuZn", "space_group": "Pm-3m", "lattice_lengths_A": [3.14, 3.14, 3.14], "face": "(110)", "cells_in_the_ending": 1, "outer_planes_before_relaxing": "AuZn, AuZn at 2.2 Å", "on_the_relaxed_bare_face": "each element's outermost atom lies at a depth of 0.0 Å for Zn and 0.1 Å for Au", "note": "The lattice lengths are the unstrained crystal's, and the bare levels the strained film's.", "bare_work_function_eV": 4.93}, "fit": "4 cells of AuZn(110) on 3 of Ga₂O₃(100), with [001] along [010], in 53.0 Å² and 168 atoms; the film is strained by −1.9% and −3.2% in the plane and +3.2% along its normal", "values": {"electron_barrier_eV": 0.42, "hole_barrier_eV": 3.75, "work_of_separation_J_per_m2": 0.72, "shortest_distance_across_A": 2.2, "interface_dipole_eV": 0.54}, "standard_errors": {}, "definitions": {"electron_barrier_eV": "The substrate's conduction edge less the Fermi level.", "hole_barrier_eV": "The Fermi level less the substrate's valence edge.", "work_of_separation_J_per_m2": "The energy to part the interface into two relaxed slabs, with the film still strained.", "shortest_distance_across_A": "The shortest distance between an atom of the substrate and one of the film.", "interface_dipole_eV": "How far joining raises the film's levels against the substrate's, from where a common vacuum level puts them."}, "search": ["the learned potential PET-MAD, with D3's dispersion, relaxed 32 placings, and has a work of separation of 0.75 J/m² for this one", "Ga₂O₃ ends, before relaxing and in one cell of its face, in GaO₂, Ga at 1.0 Å, O₂ at 2.1 Å", "AuZn ends, before relaxing and in one cell of its face, in AuZn, AuZn at 2.2 Å"], "other_endings": [], "bonding": "shortest distance across 2.20 Å (Zn–O, the film's atom first); contacts within 1.17 times their covalent radii and 0.7 Å of both atoms' shortest: Au–Ga 1.9 per nm² at 2.65 Å", "structure": {"cell_A": [[3.04, 0.0, 0.0], [0.0, 17.421, 0.0], [0.0, 0.0, 50.4]], "symbols": "O O Ga Ga O O Ga Ga O O O O Ga Ga O O Ga Ga O O O O Ga Ga O O Ga Ga O O O O Ga Ga O O Ga Ga O O O O Ga Ga O O Ga Ga O O O O Ga Ga O O Ga Ga O O O O Ga Ga O O Ga Ga O O O O Ga Ga O O Ga Ga O O O O Ga Ga O O Ga Ga O O O O Ga Ga O O Ga Ga O O O O Ga Ga O O Ga Ga O O O O Ga Ga O O Ga Ga O O Au Zn Au Zn Au Zn Au Zn Au Zn Au Zn Au Zn Au Zn Au Zn Au Zn Au Zn Au Zn Au Zn Au Zn Au Zn Au Zn Au Zn Au Zn Au Zn Au Zn Au Zn Au Zn Au Zn Au Zn", "substrate_atoms": 120, "positions_from_the_learned_potential_A": [[1.52, 1.22, 7.25], [1.52, 4.52, 7.27], [3.04, 5.78, 7.53], [1.52, 2.87, 8.13], [3.04, 2.85, 9.19], [3.04, 17.41, 9.42], [1.52, 5.77, 10.43], [3.04, 2.96, 11.14], [1.52, 4.15, 11.27], [1.52, 1.57, 11.34], [0.0, 2.75, 13.16], [3.04, 0.14, 13.25], [1.52, 1.35, 13.33], [0.0, 4.34, 14.14], [1.52, 4.3, 15.17], [1.52, 1.48, 15.26], [0.0, 1.44, 16.3], [1.52, 4.43, 17.11], [0.0, 5.64, 17.19], [0.0, 3.03, 17.27], [1.52, 4.21, 19.1], [1.52, 1.6, 19.19], [0.0, 2.81, 19.27], [1.52, 5.8, 20.08], [0.0, 5.76, 21.12], [0.0, 2.94, 21.2], [1.52, 2.9, 22.24], [3.04, 0.08, 23.05], [1.52, 1.29, 23.13], [1.52, 4.49, 23.21], [0.0, 5.64, 25.04], [0.0, 3.01, 25.17], [1.52, 4.23, 25.16], [3.04, 1.44, 26.1], [1.52, 1.43, 27.2], [1.52, 4.34, 27.1], [0.0, 4.33, 28.09], [1.52, 1.45, 29.15], [0.0, 2.84, 29.21], [0.0, 0.06, 29.25], [1.52, 7.03, 7.25], [1.52, 10.33, 7.27], [3.04, 11.58, 7.53], [1.52, 8.67, 8.13], [3.04, 8.66, 9.19], [3.04, 5.8, 9.42], [1.52, 11.58, 10.43], [3.04, 8.76, 11.14], [1.52, 9.96, 11.27], [1.52, 7.38, 11.34], [0.0, 8.56, 13.16], [3.04, 5.95, 13.25], [1.52, 7.16, 13.33], [0.0, 10.15, 14.14], [1.52, 10.11, 15.17], [1.52, 7.29, 15.26], [0.0, 7.25, 16.3], [1.52, 10.24, 17.11], [0.0, 11.45, 17.19], [0.0, 8.84, 17.27], [1.52, 10.01, 19.1], [1.52, 7.41, 19.19], [0.0, 8.62, 19.27], [1.52, 11.61, 20.08], [0.0, 11.56, 21.12], [0.0, 8.75, 21.2], [1.52, 8.71, 22.24], [3.04, 5.89, 23.05], [1.52, 7.1, 23.13], [1.52, 10.3, 23.21], [0.0, 11.46, 25.07], [0.0, 8.9, 25.16], [1.52, 10.09, 25.23], [0.0, 7.25, 25.92], [1.52, 7.27, 26.96], [1.52, 10.17, 27.28], [3.04, 10.16, 28.32], [1.52, 7.17, 28.83], [3.04, 8.47, 29.22], [0.0, 5.96, 28.97], [1.52, 12.83, 7.25], [1.52, 16.14, 7.27], [3.04, 17.39, 7.53], [1.52, 14.48, 8.13], [3.04, 14.47, 9.19], [3.04, 11.61, 9.42], [1.52, 17.38, 10.43], [3.04, 14.57, 11.14], [1.52, 15.77, 11.27], [1.52, 13.19, 11.34], [0.0, 14.36, 13.16], [3.04, 11.75, 13.25], [1.52, 12.97, 13.33], [0.0, 15.96, 14.14], [1.52, 15.91, 15.17], [1.52, 13.1, 15.26], [0.0, 13.06, 16.3], [1.52, 16.04, 17.11], [0.0, 17.26, 17.19], [0.0, 14.65, 17.27], [1.52, 15.82, 19.1], [1.52, 13.21, 19.19], [0.0, 14.42, 19.27], [1.52, 17.41, 20.08], [0.0, 17.37, 21.12], [0.0, 14.56, 21.2], [1.52, 14.51, 22.24], [3.04, 11.7, 23.05], [1.52, 12.91, 23.13], [1.52, 16.11, 23.21], [3.04, 17.31, 25.08], [3.04, 14.7, 25.13], [1.52, 15.91, 25.17], [3.04, 13.08, 25.95], [1.52, 12.99, 26.98], [1.52, 16.05, 27.1], [0.0, 16.01, 28.1], [1.52, 13.15, 28.86], [3.04, 14.37, 28.93], [3.04, 11.84, 29.24], [1.53, 16.6, 43.04], [0.01, 1.35, 43.15], [1.53, 1.35, 40.72], [0.01, 16.6, 40.77], [1.53, 16.6, 38.47], [0.01, 1.35, 38.47], [1.53, 1.34, 36.28], [0.01, 16.6, 36.06], [1.53, 16.66, 33.69], [0.01, 1.41, 34.07], [1.52, 1.47, 31.8], [0.0, 16.69, 31.25], [1.53, 12.24, 43.04], [0.01, 14.42, 43.15], [1.53, 14.42, 40.72], [0.01, 12.24, 40.77], [1.53, 12.24, 38.47], [0.01, 14.42, 38.47], [1.53, 14.44, 36.21], [0.01, 12.26, 36.17], [1.53, 12.34, 33.88], [0.01, 14.51, 33.93], [1.53, 14.45, 31.65], [0.0, 12.23, 31.39], [1.53, 7.88, 43.04], [0.01, 10.06, 43.15], [1.53, 10.06, 40.72], [0.01, 7.89, 40.77], [1.53, 7.89, 38.47], [0.01, 10.06, 38.47], [1.53, 10.06, 36.28], [0.01, 7.87, 36.17], [1.53, 7.92, 33.89], [0.01, 10.14, 34.11], [1.53, 10.14, 31.92], [0.01, 8.04, 31.4], [1.53, 3.53, 43.04], [0.01, 5.71, 43.15], [1.53, 5.71, 40.72], [0.01, 3.53, 40.77], [1.53, 3.53, 38.47], [0.01, 5.71, 38.47], [1.53, 5.68, 36.21], [0.01, 3.52, 36.12], [1.53, 3.59, 33.78], [0.01, 5.76, 33.93], [1.53, 5.82, 31.68], [0.0, 3.62, 31.25]], "relaxed_positions_A": [[1.52, 1.22, 7.25], [1.52, 4.52, 7.27], [3.04, 5.78, 7.53], [1.52, 2.87, 8.13], [3.04, 2.85, 9.19], [3.04, 17.41, 9.42], [1.52, 5.77, 10.43], [3.04, 2.96, 11.14], [1.52, 4.15, 11.27], [1.52, 1.57, 11.34], [0.0, 2.75, 13.16], [3.04, 0.14, 13.25], [1.52, 1.35, 13.33], [0.0, 4.34, 14.14], [1.52, 4.3, 15.17], [1.52, 1.48, 15.26], [0.0, 1.44, 16.3], [1.52, 4.43, 17.11], [0.0, 5.64, 17.19], [0.0, 3.03, 17.27], [1.52, 4.21, 19.1], [1.52, 1.6, 19.19], [0.0, 2.81, 19.27], [1.52, 5.8, 20.08], [0.0, 5.76, 21.12], [0.0, 2.94, 21.2], [1.52, 2.9, 22.24], [3.04, 0.08, 23.05], [1.52, 1.29, 23.13], [1.52, 4.49, 23.21], [0.0, 5.65, 25.02], [0.0, 3.02, 25.13], [1.52, 4.23, 25.18], [3.04, 1.44, 26.09], [1.52, 1.43, 27.16], [1.52, 4.33, 27.08], [0.0, 4.33, 28.1], [1.52, 1.46, 29.14], [0.0, 2.82, 29.18], [0.0, 0.08, 29.21], [1.52, 7.03, 7.25], [1.52, 10.33, 7.27], [3.04, 11.58, 7.53], [1.52, 8.67, 8.13], [3.04, 8.66, 9.19], [3.04, 5.8, 9.42], [1.52, 11.58, 10.43], [3.04, 8.76, 11.14], [1.52, 9.96, 11.27], [1.52, 7.38, 11.34], [0.0, 8.56, 13.16], [3.04, 5.95, 13.25], [1.52, 7.16, 13.33], [0.0, 10.15, 14.14], [1.52, 10.11, 15.17], [1.52, 7.29, 15.26], [0.0, 7.25, 16.3], [1.52, 10.24, 17.11], [0.0, 11.45, 17.19], [0.0, 8.84, 17.27], [1.52, 10.01, 19.1], [1.52, 7.41, 19.19], [0.0, 8.62, 19.27], [1.52, 11.61, 20.08], [0.0, 11.56, 21.12], [0.0, 8.75, 21.2], [1.52, 8.71, 22.24], [3.04, 5.89, 23.05], [1.52, 7.1, 23.13], [1.52, 10.3, 23.21], [0.0, 11.47, 25.05], [0.0, 8.9, 25.13], [1.52, 10.09, 25.25], [0.0, 7.26, 25.95], [1.52, 7.27, 26.96], [1.52, 10.18, 27.24], [3.04, 10.17, 28.31], [1.52, 7.18, 28.86], [3.04, 8.48, 29.18], [0.0, 5.97, 28.94], [1.52, 12.83, 7.25], [1.52, 16.14, 7.27], [3.04, 17.39, 7.53], [1.52, 14.48, 8.13], [3.04, 14.47, 9.19], [3.04, 11.61, 9.42], [1.52, 17.38, 10.43], [3.04, 14.57, 11.14], [1.52, 15.77, 11.27], [1.52, 13.19, 11.34], [0.0, 14.36, 13.16], [3.04, 11.75, 13.25], [1.52, 12.97, 13.33], [0.0, 15.96, 14.14], [1.52, 15.91, 15.17], [1.52, 13.1, 15.26], [0.0, 13.06, 16.3], [1.52, 16.04, 17.11], [0.0, 17.26, 17.19], [0.0, 14.65, 17.27], [1.52, 15.82, 19.1], [1.52, 13.21, 19.19], [0.0, 14.42, 19.27], [1.52, 17.41, 20.08], [0.0, 17.37, 21.12], [0.0, 14.56, 21.2], [1.52, 14.51, 22.24], [3.04, 11.7, 23.05], [1.52, 12.91, 23.13], [1.52, 16.11, 23.21], [3.04, 17.31, 25.05], [3.04, 14.69, 25.11], [1.52, 15.9, 25.18], [3.04, 13.08, 25.97], [1.52, 13.0, 26.99], [1.52, 16.06, 27.09], [0.0, 16.01, 28.1], [1.52, 13.16, 28.89], [3.04, 14.37, 28.9], [3.04, 11.84, 29.21], [1.52, 16.61, 43.09], [-0.0, 1.37, 43.2], [1.52, 1.37, 40.78], [0.0, 16.61, 40.83], [1.52, 16.61, 38.52], [0.0, 1.37, 38.52], [1.52, 1.32, 36.37], [0.0, 16.61, 35.93], [1.52, 16.65, 33.59], [0.0, 1.39, 34.12], [1.52, 1.47, 31.79], [0.0, 16.69, 31.26], [1.52, 12.25, 43.09], [-0.0, 14.43, 43.2], [1.52, 14.43, 40.78], [0.0, 12.26, 40.83], [1.52, 12.25, 38.52], [0.0, 14.43, 38.52], [1.52, 14.47, 36.31], [0.0, 12.28, 36.18], [1.52, 12.37, 33.91], [0.0, 14.52, 34.01], [1.52, 14.41, 31.66], [0.0, 12.21, 31.42], [1.52, 7.9, 43.09], [-0.0, 10.08, 43.2], [1.52, 10.08, 40.78], [0.0, 7.9, 40.83], [1.52, 7.9, 38.52], [0.0, 10.08, 38.52], [1.52, 10.07, 36.33], [0.0, 7.85, 36.23], [1.52, 7.91, 33.97], [0.0, 10.14, 34.14], [1.52, 10.12, 31.97], [0.0, 8.04, 31.46], [1.52, 3.54, 43.09], [-0.0, 5.72, 43.2], [1.52, 5.72, 40.78], [0.0, 3.54, 40.83], [1.52, 3.54, 38.52], [0.0, 5.72, 38.52], [1.52, 5.64, 36.27], [0.0, 3.48, 36.07], [1.52, 3.59, 33.75], [0.0, 5.74, 33.99], [1.52, 5.85, 31.72], [0.0, 3.63, 31.3]], "largest_force_eV_per_A": 0.021}, "notes_on_the_results": {"known_limit": "Against measurements of liquid metals on crystals with a gap, this method's works of separation did worse than predicting no change. They are those of ideal, clean faces, and can be many times the measured ones, above all on diamond, SiC and nitrides. Our DFT code often warns that a k-mesh, which is shifted off Γ, lacks the crystal's symmetry. For 107 bulk crystals with that warning, the HSE06 gaps were within 0.1 eV of VASP's. Its effect on the slabs is untested. "}, "run_times": ["structure search with the learned potential PET-MAD and D3 (168 atoms): 316 s on 16 vCPUs (AMD EPYC).", "r²SCAN+rVV10 potentials and edges of a bulk crystal in our DFT code (10 atoms): 6 s on 16 vCPUs (AMD EPYC).", "HSE06 band edges of a bulk crystal in our DFT code (10 atoms): 10 s on 16 vCPUs (AMD EPYC).", "r²SCAN+rVV10 relaxation of a slab in our DFT code, 3 runs (48 to 168 atoms): 50 to 1,493 s each on 16 vCPUs (AMD EPYC, Intel Xeon).", "r²SCAN+rVV10 single point of a slab in our DFT code (168 atoms): 392 s on 60 vCPUs (Intel Xeon).", "r²SCAN+rVV10 single point of a slab in our DFT code, 2 runs (48 to 120 atoms): 67 to 116 s each on 16 vCPUs (AMD EPYC, Intel Xeon)."]}